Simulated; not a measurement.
{"subject": "Segregation of Zn to the Σ17 (410)[001] symmetric tilt boundary of Cu (fcc)", "series": ["Guests at the Σ17 (410)[001] symmetric tilt boundary of Cu (fcc), in which the guest changes", "Zn at the grain boundaries of Cu (fcc), in which the boundary changes", "Zn at the Σ17 (410)[001] symmetric tilt boundary of fcc metals, in which the host changes"], "method": "Plane-wave PAW r²SCAN, at a cutoff of 450 eV, with no spin–orbit coupling, zero-point energy or entropy. The periodic cell has 162 sites and one guest for every 0.79 nm² of the boundary, 9.1 Å from its images. Its size is fixed, and its second boundary, whose atoms are held, is 12.0 Å away. The learned potential PET-MAD proposed forms at the boundary from 24 starts. r²SCAN relaxed 8 of those forms, mostly the likeliest to be lowest. The perfect crystal, in a cell of 108 sites, was searched likewise. The starts had the guest both on sites and in holes, and an atom that it replaces goes to the perfect crystal. A guest beside a vacancy wasn't tried, and a large one may lie lower there. Relaxations ran to 0.015 eV/Å, looser than the program's default, on 4 k-points with a Gaussian smearing of 0.25 eV. Each energy is a single point on 32 k-points, at a smearing of 0.15 eV, with a search for lower electronic states, extrapolated to no smearing. In those the program solves a few k-points and interpolates to the rest, which isn't its default, and the search's trials take a coarser mesh. The other cells' meshes are about as dense. The other methods are such single points on r²SCAN's lowest structures, scaled to their own volume of Cu: PBEsol (360 eV, lengths × 0.9964) and RPBE (360 eV, lengths × 1.0269). Neighbours are an element's atoms up to 1.25 times as far as its nearest. A segregation energy is a form's energy less that of the guest's lowest form in the perfect crystal, so a negative one means that the boundary binds it. Whether the guest would dissolve or precipitate isn't tested.", "known_errors": "In our tests on 14 cases in metals, twice the area moved the lowest segregation energy by 0.04 eV on average (6% of the mean size, and at most 0.20 eV), and the change in the work of separation by 0.05 eV on average (5% of the mean size, and at most 0.39 eV). Harder searches on other potentials found a form over 0.05 eV lower, in the bulk or at the boundary, in none of 40 random cases, and on the faces in 1 of 40.", "lab_check": "This sort missed its lab check, of segregation energies in metals. Differences between guests' enthalpies in one metal were off by 0.43 eV, or 139% of their measured size. The median of three of our higher-energy boundaries stood for a polycrystal. Ours is the lowest site's energy at 0 K, while a measurement is made hot, and averages over many sites.", "clean_boundary": {"method": "r²SCAN", "crystal": "fcc", "sigma": 17, "disorientation_deg": 28.07, "energy_J_m2": 0.984, "excess_volume_A": 0.25, "work_of_separation_J_m2": 2.79, "roomiest_hole_radius_A": 2.03, "roomiest_hole_radius_in_the_bulk_A": 1.79, "repeat_in_coincidence_cells": 1, "found_by": "A search of 1,750 trials on interatomic potentials, ranked by the learned PET-MAD, varied the grains' slide, the boundary's number of atoms and its repeat, at the crystal's composition. r²SCAN relaxed the lowest candidates, and this is the lowest of those that ended soundly, or the simplest that ties with it."}, "in_the_perfect_crystal": [{"form": "in place of Cu", "r²SCAN": {"site_without_the_guest": {"neighbours": "12 Cu at a mean 2.53 Å", "Voronoi_volume_A3": 11.4}, "guest_to_neighbours_A": {"Cu": [2.54, 2.54, 2.54, 2.54, 2.54, 2.54, 2.54, 2.54, 2.54, 2.54, 2.54, 2.54]}, "guest_Voronoi_volume_A3": 11.6, "largest_move_of_the_host_A": 0.02, "guest_Bader_charge_e": 0.24}}], "at_the_boundary": [{"form": "in place of Cu, on the plane (the roomiest site)", "such_places_per_nm2": 3.79, "r²SCAN": {"site_without_the_guest": {"neighbours": "14 Cu at a mean 2.78 Å", "Voronoi_volume_A3": 14.5}, "guest_to_neighbours_A": {"Cu": [2.59, 2.59, 2.65, 2.65, 2.66, 2.66, 2.86, 2.88, 2.9, 2.9, 2.91, 2.91, 2.97, 2.99]}, "guest_Voronoi_volume_A3": 14.7, "largest_move_of_the_host_A": 0.02, "guest_Bader_charge_e": 0.34, "segregation_energy_eV": -0.19}}, {"form": "in place of Cu, on the plane", "such_places_per_nm2": 3.79, "r²SCAN": {"site_without_the_guest": {"neighbours": "12 Cu at a mean 2.58 Å", "Voronoi_volume_A3": 12.3}, "guest_to_neighbours_A": {"Cu": [2.55, 2.55, 2.58, 2.58, 2.59, 2.59, 2.62, 2.62, 2.62, 2.62, 2.7, 2.7]}, "guest_Voronoi_volume_A3": 12.7, "largest_move_of_the_host_A": 0.06, "guest_Bader_charge_e": 0.24, "segregation_energy_eV": -0.08}}, {"form": "in place of Cu, 1.1 Å from the plane", "such_places_per_nm2": 7.59, "r²SCAN": {"site_without_the_guest": {"neighbours": "10 Cu at a mean 2.48 Å", "Voronoi_volume_A3": 11.9}, "guest_to_neighbours_A": {"Cu": [2.32, 2.38, 2.45, 2.46, 2.46, 2.52, 2.59, 2.6, 2.69, 2.69]}, "guest_Voronoi_volume_A3": 12.4, "largest_move_of_the_host_A": 0.11, "guest_Bader_charge_e": 0.19, "segregation_energy_eV": -0.07}}, {"form": "in place of Cu, 2.2 Å from the plane", "such_places_per_nm2": 7.59, "r²SCAN": {"site_without_the_guest": {"neighbours": "12 Cu at a mean 2.58 Å", "Voronoi_volume_A3": 11.9}, "guest_to_neighbours_A": {"Cu": [2.38, 2.45, 2.45, 2.55, 2.55, 2.55, 2.56, 2.62, 2.62, 2.63, 2.94, 2.95]}, "guest_Voronoi_volume_A3": 12.3, "largest_move_of_the_host_A": 0.09, "guest_Bader_charge_e": 0.23, "segregation_energy_eV": -0.04}}, {"form": "in place of Cu, 2.7 Å from the plane", "such_places_per_nm2": 7.59, "r²SCAN": {"site_without_the_guest": {"neighbours": "12 Cu at a mean 2.55 Å", "Voronoi_volume_A3": 11.6}, "guest_to_neighbours_A": {"Cu": [2.45, 2.45, 2.49, 2.53, 2.53, 2.53, 2.54, 2.54, 2.59, 2.61, 2.61, 3.0]}, "guest_Voronoi_volume_A3": 11.9, "largest_move_of_the_host_A": 0.07, "guest_Bader_charge_e": 0.24, "segregation_energy_eV": -0.02}}, {"form": "in place of Cu, 1.9 Å from the plane", "such_places_per_nm2": 7.59, "r²SCAN": {"site_without_the_guest": {"neighbours": "12 Cu at a mean 2.56 Å", "Voronoi_volume_A3": 11.7}, "guest_to_neighbours_A": {"Cu": [2.39, 2.45, 2.45, 2.49, 2.59, 2.59, 2.6, 2.6, 2.62, 2.62, 2.66, 2.9]}, "guest_Voronoi_volume_A3": 12.0, "largest_move_of_the_host_A": 0.1, "guest_Bader_charge_e": 0.24, "segregation_energy_eV": -0.01}}, {"form": "in place of Cu, on the plane (the tightest site)", "such_places_per_nm2": 3.79, "r²SCAN": {"site_without_the_guest": {"neighbours": "10 Cu at a mean 2.42 Å", "Voronoi_volume_A3": 10.8}, "guest_to_neighbours_A": {"Cu": [2.39, 2.39, 2.4, 2.4, 2.4, 2.4, 2.45, 2.45, 2.55, 2.56]}, "guest_Voronoi_volume_A3": 11.0, "largest_move_of_the_host_A": 0.03, "guest_Bader_charge_e": 0.15, "segregation_energy_eV": 0.03}}], "lowest_form": {"segregation_energy_eV": {"r²SCAN": -0.19, "PBEsol": -0.21, "RPBE": -0.18}, "agreement": "The methods agree on the sign. In r²SCAN, PBEsol and RPBE the boundary binds the guest. They span 0.03 eV, or 14% of the largest."}, "cohesion": {"method": "The cell is parted at the weakest cut that was found for the clean boundary (others may be as weak) by 13 Å of vacuum, with a dipole correction, and relaxed. The change in the work of separation is the guest's energy on the faces less that in its lowest form at the boundary (Rice and Wang's measure), so a positive one strengthens it and a negative one embrittles it. This is ideal brittle parting, with no plasticity, and it matters only as far as the guest gathers there. r²SCAN relaxed 4 of the potential's forms on the faces.", "lab_check": "This sort passed its lab check, of the sign of a guest's effect on cohesion in metals. Most of those measurements are loose, and the size of the change is unchecked.", "with_the_guest_in_its_lowest_form_on_or_just_under_either_face": {"form": "in place of Cu, in the outermost plane of a face", "r²SCAN": {"site_without_the_guest": {"neighbours": "6 Cu at a mean 2.46 Å"}, "guest_to_neighbours_A": {"Cu": [2.47, 2.47, 2.49, 2.52, 2.52, 2.54]}, "largest_move_of_the_host_A": 0.05, "guest_Bader_charge_e": 0.18, "change_in_work_function_eV": -0.04, "segregation_energy_eV": -0.33}, "change_in_work_of_separation_eV_per_guest": {"r²SCAN": -0.14, "PBEsol": -0.15, "RPBE": -0.1}, "at_this_coverage": {"r²SCAN": {"J_m2": -0.03, "percent_of_the_clean_work": -1.0}}, "agreement": "The methods agree on the sign. In r²SCAN, PBEsol and RPBE it lowers the work of separation of the boundary. They span 0.05 eV, or 33% of the largest."}, "with_the_guest_left_where_that_cut_finds_it": {"form": "in place of Cu, 0.7 Å beneath the outermost plane of a face, though open to the vacuum", "r²SCAN": {"site_without_the_guest": {"neighbours": "8 Cu at a mean 2.50 Å"}, "guest_to_neighbours_A": {"Cu": [2.52, 2.52, 2.53, 2.53, 2.56, 2.57, 2.57, 2.58]}, "largest_move_of_the_host_A": 0.05, "guest_Bader_charge_e": 0.2, "change_in_work_function_eV": -0.02, "segregation_energy_eV": -0.27}, "change_in_work_of_separation_eV_per_guest": {"r²SCAN": -0.08, "PBEsol": -0.08, "RPBE": -0.04}, "at_this_coverage": {"r²SCAN": {"J_m2": -0.02, "percent_of_the_clean_work": -0.6}}, "agreement": "In r²SCAN and PBEsol it lowers the work of this parting, which isn't the easiest. In RPBE the value is within 0.05 eV of zero. They span 0.04 eV, or 50% of the largest."}}, "structure": {"about": "The lowest form at the boundary, relaxed in r²SCAN, in Å, from the guest outwards. The boundary is normal to z.", "cell": [[5.363, -7.371, 0.0], [5.363, 7.371, 0.0], [0.0, 0.0, 23.923]], "atoms": "Zn 0.00 0.00 0.00; Cu -1.80 -1.86 -0.01; Cu 1.80 -1.87 -0.01; Cu -1.80 1.57 1.15; Cu 1.80 1.57 1.15; Cu -1.79 1.57 -1.17; Cu 1.81 1.57 -1.17; Cu 0.00 -2.19 1.85; Cu 0.00 -2.19 -1.87; Cu -1.79 -0.57 2.20; Cu 1.80 -0.57 2.20; Cu -1.79 -0.56 -2.22; Cu 1.80 -0.57 -2.22; Cu 0.00 1.14 2.74; Cu 0.01 1.15 -2.76; Cu -3.58 -0.01 -0.02; Cu 3.59 -0.01 0.00; Cu 0.00 -3.66 -0.01; Cu 0.00 3.35 1.52; Cu 0.01 3.35 -1.55; Cu -1.78 3.71 -0.01; Cu 1.79 3.70 -0.01; Cu 0.00 -0.98 4.02; Cu 0.00 -0.98 -4.04; Cu -3.57 -2.19 1.84; Cu 3.58 -2.19 1.84; Cu -3.57 -2.18 -1.87; Cu 3.58 -2.18 -1.87; Cu -3.58 1.14 2.74; Cu 3.58 1.14 2.73; Cu -1.78 -4.02 1.52; Cu 1.79 -4.02 1.52; Cu -3.58 1.14 -2.75; Cu -1.78 -4.02 -1.54; Cu 3.58 1.14 -2.76; Cu 1.79 -4.02 -1.54; Cu -1.79 2.95 3.20; Cu 1.79 2.95 3.20; Cu -1.79 2.95 -3.22; Cu 1.79 2.95 -3.22; Cu -1.79 -2.68 3.61; Cu 1.79 -2.68 3.61; Cu 1.79 0.74 4.43; Cu -1.79 0.74 4.43; Cu -1.79 -2.68 -3.63; Cu 1.79 -2.68 -3.63; Cu -1.79 0.74 -4.45; Cu 1.79 0.74 -4.45; Cu 0.00 -4.42 3.20; Cu 0.00 -4.42 -3.22; Cu -3.58 -0.98 4.02; Cu 3.58 -0.98 4.02; Cu -3.58 -0.98 -4.04; Cu 3.58 -0.98 -4.04; Cu 0.00 2.50 4.89; Cu 0.00 2.50 -4.91; Cu 0.00 5.51 -0.01; Cu 0.01 -5.80 1.14; Cu 0.00 -5.80 -1.16; Cu 0.00 4.69 3.61; Cu 0.00 4.70 -3.63; Cu 0.00 0.32 6.18; Cu 0.00 -3.13 5.35; Cu 1.79 -1.40 5.77; Cu -1.79 -1.40 5.77; Cu 0.00 0.32 -6.20; Cu 0.00 -3.13 -5.37; Cu 1.79 -1.40 -5.79; Cu -1.79 -1.40 -5.79; Cu -1.79 4.24 5.35; Cu 1.79 4.24 5.35; Cu 1.79 4.24 -5.37; Cu -1.79 4.24 -5.37; Cu -1.79 -4.88 4.89; Cu 1.79 -4.88 4.89; Cu 1.79 2.05 6.60; Cu -1.79 2.05 6.60; Cu 3.57 0.32 6.18; Cu 1.79 -4.88 -4.91; Cu -1.79 -4.88 -4.91; Cu -3.58 0.32 6.18; Cu 0.00 6.80 2.19; Cu 0.00 6.81 -2.21; Cu 1.79 2.05 -6.62; Cu -1.79 2.05 -6.62; Cu 3.58 0.32 -6.20; Cu -3.58 0.32 -6.20; Cu 0.00 -1.82 7.52; Cu 0.00 -1.82 -7.54; Cu 0.00 -6.63 4.43; Cu 0.00 -6.63 -4.46; Cu 0.00 3.80 7.06; Cu 0.00 3.80 -7.08; Cu 1.78 -3.57 7.06; Cu -1.79 -3.57 7.06; Cu 1.78 -0.10 7.93; Cu 1.78 -3.57 -7.08; Cu -1.79 -3.57 -7.08; Cu -1.79 -0.10 7.93; Cu 1.78 -0.10 -7.95; Cu -1.79 -0.10 -7.95; Cu 0.00 5.97 5.77; Cu 0.00 5.97 -5.79; Cu 0.00 -5.32 6.60; Cu 0.00 1.60 8.34; Cu 0.00 -5.32 -6.62; Cu 0.00 1.60 -8.36; Cu 3.57 -1.82 7.52; Cu -3.58 -1.82 7.52; Cu 3.57 -1.82 -7.54; Cu -3.58 -1.82 -7.54; Cu 3.57 1.60 8.34; Cu -3.58 1.60 8.34; Cu 3.57 1.60 -8.36; Cu -3.58 1.60 -8.36; Cu 1.78 3.34 8.75; Cu -1.79 3.34 8.75; Cu 1.78 3.34 -8.77; Cu -1.79 3.34 -8.77; Cu 0.00 -4.03 8.75; Cu 1.78 -2.22 9.22; Cu -1.79 -2.22 9.22; Cu 0.00 -4.03 -8.77; Cu 1.78 -2.22 -9.24; Cu -1.79 -2.22 -9.24; Cu -0.01 -0.51 9.76; Cu -0.01 -0.51 -9.78; Cu 1.78 1.10 10.10; Cu -1.79 1.10 10.10; Cu 1.78 1.10 -10.12; Cu -1.79 1.10 -10.12; Cu 3.57 -0.51 9.76; Cu -3.58 -0.51 9.76; Cu 3.57 -0.51 -9.78; Cu -3.58 -0.51 -9.78; Cu -0.01 5.15 9.22; Cu -0.01 5.15 -9.24; Cu 0.00 7.27 7.93; Cu 0.00 7.27 -7.95; Cu -0.01 2.94 10.42; Cu -0.01 2.94 -10.44; Cu -0.01 -2.65 10.80; Cu -0.01 -2.65 -10.82; Cu 1.78 -4.43 10.42; Cu -1.79 -4.43 10.42; Cu 1.78 -4.43 -10.44; Cu -1.79 -4.43 -10.44; Cu -0.01 -6.27 10.10; Cu -0.01 -6.27 -10.12; Cu 1.78 4.72 10.80; Cu -1.79 4.72 10.80; Cu 1.78 4.72 -10.82; Cu -1.79 4.72 -10.82; Cu -0.01 0.78 11.95; Cu 1.78 -1.07 11.95; Cu -1.79 -1.07 11.95; Cu 1.78 2.58 11.95; Cu -1.79 2.58 11.95; Cu 3.57 0.78 11.95; Cu -3.58 0.78 11.95; Cu -0.01 -4.79 11.95; Cu -0.01 6.30 11.95"}, "run_times": ["relaxations with the learned potential PET-MAD, which propose the guest's sites, 3 runs (108 to 162 atoms): 112 to 180 s each on 16 vCPUs (AMD EPYC, Intel Xeon).", "r²SCAN relaxation, 14 runs (108 to 163 atoms): 78 to 660 s each on 8 vCPUs (AMD EPYC, Intel Xeon).", "r²SCAN single point, with a search for lower electronic states, in the DFT code, 8 runs (108 to 162 atoms): 354 to 1,885 s each on 16 vCPUs (AMD EPYC, Intel Xeon).", "r²SCAN single point, with a search for lower electronic states, in the DFT code, 3 runs (108 to 162 atoms): 32 to 83 s each on one H200.", "PBEsol stresses of the perfect crystal, for its lattice, in the DFT code (1 atoms): 4 s on 16 vCPUs (AMD EPYC).", "PBEsol single point, with a search for lower electronic states, in the DFT code, 2 runs (108 atoms): 319 to 584 s each on 8 vCPUs (AMD EPYC).", "RPBE stresses of the perfect crystal, for its lattice, in the DFT code (1 atoms): 5 s on 16 vCPUs (AMD EPYC).", "RPBE single point, with a search for lower electronic states, in the DFT code, 2 runs (108 atoms): 466 to 612 s each on 8 vCPUs (AMD EPYC).", "PBEsol single point, with a search for lower electronic states, in the DFT code, 3 runs (162 atoms): 26 to 32 s each on one H100.", "PBEsol single point, with a search for lower electronic states, in the DFT code (162 atoms): 546 s on 16 vCPUs (AMD EPYC).", "RPBE single point, with a search for lower electronic states, in the DFT code, 3 runs (162 atoms): 28 to 43 s each on one H100.", "RPBE single point, with a search for lower electronic states, in the DFT code (162 atoms): 647 s on 16 vCPUs (Intel Xeon).", "r²SCAN relaxation (162 atoms): 13 s on one H200.", "r²SCAN relaxation, 5 runs (162 to 163 atoms): 12 to 16 s each on one H100.", "r²SCAN single point, with a search for lower electronic states, in the DFT code, 3 runs (162 to 163 atoms): 73 to 77 s each on one H100.", "PBEsol single point, with a search for lower electronic states, in the DFT code (162 atoms): 30 s on one H200.", "RPBE single point, with a search for lower electronic states, in the DFT code (162 atoms): 32 s on one H200."]}